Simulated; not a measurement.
{"material": "Cmcm InI(111) on I4₁/amd HfSiO₄(101)", "family": "junctions of semiconductors and insulators", "design": {"substrate": "HfSiO4", "film": "InI", "fit": 1}, "method": "One abrupt interface between two stoichiometric slabs in vacuum, at 0 K, with the film strained to the substrate. Indices are on the axes of each space group's standard setting. Each crystal was relaxed beforehand in r²SCAN+rVV10 in VASP. The learned potential PET-MAD ranked its faces and endings, and with D3 chose the arrangement, and but for magnetic metals and some other magnets set the film's thinning and inner displacements and each slab's far face, which DFT holds as they are. r²SCAN+rVV10 in our DFT code (PAW, 480 eV, dipole correction) relaxed up to 6 Å on each side of the interface, and the same atoms of each slab alone, for up to three pairs of endings. The values are those of the pair with the highest work of separation less the cost of its two cuts, which is the potential's less what the bare slabs gain in DFT. Band edges are those of the unstrained bulk crystals in HSE06, plus any spin–orbit shift from r²SCAN in VASP, lined up by the atoms' potentials in each slab's middle, and followed to the interface along any field there.", "check_against_measurements": {"summary": "The valence offsets were compared with published measurements on 103 pairs, whatever face was measured, and the conduction offsets on 40, many of them derived from measured gaps. They were 0.91 and 0.93 eV off (root mean square). Half of the valence offsets were within 0.38 eV, but 19 missed by over 1 eV, and the worst by 3.9 eV. Sorted afterwards, those with a face that is said to be made neutral by a partly filled plane, or with a warning of a field, did no better than predicting no change, and those with a gap of over 6 eV were about 1.2 eV off. The work and the dipole are unchecked. About a fifth of the library was added after this comparison: most of its magnets, ordered alloys and semimetals, every crystal of over 24 atoms, and those with Pr, Nd or a noble gas.", "properties": {"valence offset": {"bar": "missed, with a mean error in a change of 0.92 eV, against a bar of 0.35 and 1.76 for predicting no change", "least_change_taken_as_resolved": "0.95 eV"}, "conduction offset": {"bar": "missed, with a mean error in a change of 0.70 eV, against a bar of 0.35 and 1.42 for predicting no change", "least_change_taken_as_resolved": "0.95 eV"}}}, "known_limit": "Our DFT code often warns that a k-mesh, which is shifted off Γ, lacks the crystal's symmetry. For 107 bulk crystals with that warning, the HSE06 gaps were within 0.1 eV of VASP's. Its effect on the slabs is untested.", "warnings": ["Nothing tests how far the two crystals would react in time, or whether this interface could be grown. Other faces, endings or oxygen contents can give very different values."], "caution": "Some of these results are doubtful; see the notes after them.", "substrate": {"formula": "HfSiO4", "space_group": "I4_1/amd", "lattice_lengths_A": [6.557, 6.557, 5.963], "face": "(101)", "cells_in_the_ending": 1, "outer_planes_before_relaxing": "Hf, O₃ at 0.4 Å, SiO at 1.1 Å, SiO at 2.2 Å", "on_the_relaxed_bare_face": "each element's outermost atom lies at a depth of 0.0 Å for O, 0.2 Å for Hf and 0.8 Å for Si", "hse06_gap_eV": 7.29, "r2scan_rvv10_gap_without_spin_orbit_coupling_eV": 6.06, "spin_orbit_coupling_included": true, "bare_ionisation_energy_eV": 7.26, "bare_electron_affinity_eV": -0.03}, "film": {"formula": "InI", "space_group": "Cmcm", "lattice_lengths_A": [4.852, 12.628, 4.711], "face": "(111)", "cells_in_the_ending": 1, "outer_planes_before_relaxing": "InI, InI at 0.9 Å", "on_the_relaxed_bare_face": "each element's outermost atom lies at a depth of 0.0 Å for In and 0.1 Å for I", "note": "The lattice lengths are the unstrained crystal's, and the bare levels the strained film's.", "hse06_gap_eV": 1.42, "r2scan_rvv10_gap_without_spin_orbit_coupling_eV": 1.26, "spin_orbit_coupling_included": true, "bare_ionisation_energy_eV": 4.91, "bare_electron_affinity_eV": 3.49}, "fit": "2 cells of InI(111) on 3 of HfSiO₄(101), with [10-1] along [010], in 87.2 Å² and 236 atoms; the film is strained by +1.7% and −3.1% in the plane and −0.5% along its normal", "values": {"valence_offset_eV": 3.28, "conduction_offset_eV": -2.59, "work_of_separation_J_per_m2": 0.98, "shortest_distance_across_A": 2.33, "interface_dipole_eV": 0.93, "alignment": "straddling (type I), with the lower conduction edge in InI and the higher valence edge in InI"}, "standard_errors": {}, "definitions": {"valence_offset_eV": "The film's valence edge less the substrate's.", "conduction_offset_eV": "The film's conduction edge less the substrate's.", "work_of_separation_J_per_m2": "The energy to part the interface into two relaxed slabs, with the film still strained.", "shortest_distance_across_A": "The shortest distance between an atom of the substrate and one of the film.", "interface_dipole_eV": "How far joining raises the film's levels against the substrate's, from where a common vacuum level puts them."}, "search": ["the learned potential PET-MAD, with D3's dispersion, relaxed 32 placings, and has a work of separation of 0.99 J/m² for this one", "HfSiO₄ ends, before relaxing and in one cell of its face, in Hf, O₃ at 0.4 Å, SiO at 1.1 Å, SiO at 2.2 Å", "InI ends, before relaxing and in one cell of its face, in InI, InI at 0.9 Å"], "other_endings": [], "bonding": "shortest distance across 2.33 Å (In–O, the film's atom first); contacts within 1.17 times their covalent radii and 0.7 Å of both atoms' shortest: In–O 1.1 per nm² at 2.33 Å, I–Hf 4.6 per nm² at 2.87–3.27 Å", "structure": {"cell_A": [[-3.9, 5.271, 0.0], [-8.737, -10.542, 0.0], [0.0, 0.0, 57.6]], "symbols": "Hf O O O O Si Si O O O O Hf Hf O O O O Si Si O O O O Hf Hf O O O O Si Si O O O O Hf Hf O O O O Si Si O O O O Hf Hf O O O O Si Si O O O O Hf Hf O O O O Si Si O O O O Hf Hf O O O O Si Si O O O O Hf Hf O O O O Si Si O O O O Hf Hf O O O O Si Si O O O O Hf Hf O O O O Si Si O O O O Hf Hf O O O O Si Si O O O O Hf Hf O O O O Si Si O O O O Hf Hf O O O O Si Si O O O O Hf Hf O O O O Si Si O O O O Hf Hf O O O O Si Si O O O O Hf In I I In In I I In In I I In In I I In In I I In In I I In In I I In In I I In In I I In In I I In In I I In In I I In In I I In In I I In", "substrate_atoms": 180, "positions_from_the_learned_potential_A": [[-2.62, -1.94, 7.38], [-3.99, -0.5, 7.21], [-5.54, 1.6, 7.21], [-4.25, -3.15, 7.67], [-1.06, -0.79, 8.03], [-6.85, -5.07, 7.95], [-4.17, -3.08, 9.25], [-2.84, -2.1, 9.39], [-6.72, -4.97, 9.63], [-5.44, -2.5, 10.06], [-3.99, -4.47, 10.06], [-1.31, -0.97, 10.34], [-5.74, -4.24, 11.42], [-5.55, 2.54, 11.77], [-3.1, -0.78, 11.77], [-0.35, -0.26, 12.03], [-4.27, -3.16, 12.52], [-2.96, -2.19, 12.54], [-0.21, -0.15, 13.64], [-6.03, -4.46, 13.66], [-2.82, -2.09, 14.15], [-7.02, 0.39, 14.44], [-5.58, -1.56, 14.44], [-4.58, -3.38, 14.75], [-1.82, -1.35, 15.85], [-4.88, -5.12, 16.15], [-6.33, -3.17, 16.15], [-3.57, -2.64, 16.44], [-0.37, -0.27, 16.93], [-6.19, -4.58, 16.95], [-3.43, -2.54, 18.05], [-2.13, -1.57, 18.07], [-6.05, -4.47, 18.56], [-4.74, -1.99, 18.85], [-3.29, -3.94, 18.85], [-0.68, -0.5, 19.16], [-5.04, -3.73, 20.26], [-4.88, 3.03, 20.57], [-2.43, -0.29, 20.57], [-6.8, -5.03, 20.85], [-3.59, -2.66, 21.34], [-2.29, -1.69, 21.36], [-6.66, -4.92, 22.47], [-5.35, -3.96, 22.48], [-2.16, -1.6, 22.98], [-6.35, 0.89, 23.26], [-4.91, -1.06, 23.26], [-3.9, -2.88, 23.57], [-1.17, -0.86, 24.64], [-4.18, -4.61, 24.99], [-5.64, -2.66, 24.99], [-2.9, -2.13, 25.34], [-6.79, -5.04, 25.67], [-5.47, -4.06, 25.78], [-2.77, -2.05, 26.97], [-1.45, -1.08, 27.0], [-5.4, -4.0, 27.39], [-4.04, -1.45, 27.78], [-6.47, 1.8, 27.73], [-7.07, -5.25, 27.75], [-9.75, -7.21, 7.38], [-11.12, -5.77, 7.21], [-8.77, -8.94, 7.21], [-2.64, 2.13, 7.67], [-8.19, -6.06, 8.03], [-5.23, 0.2, 7.95], [-2.56, 2.19, 9.25], [-9.96, -7.37, 9.39], [-5.11, 0.3, 9.63], [-3.82, 2.77, 10.06], [-2.38, 0.81, 10.06], [-8.43, -6.24, 10.34], [-4.12, 1.03, 11.42], [-8.78, -8.01, 11.77], [-10.22, -6.05, 11.77], [-7.47, -5.53, 12.03], [-2.65, 2.11, 12.52], [-10.09, -7.46, 12.54], [-7.33, -5.42, 13.64], [-4.41, 0.81, 13.66], [-9.95, -7.36, 14.15], [-1.51, 0.39, 14.44], [-3.97, 3.71, 14.44], [-2.96, 1.89, 14.75], [-8.94, -6.62, 15.85], [-3.27, 0.15, 16.15], [-4.71, 2.1, 16.15], [-1.96, 2.63, 16.44], [-7.49, -5.54, 16.93], [-4.58, 0.69, 16.95], [-10.56, -7.81, 18.05], [-9.25, -6.84, 18.07], [-4.44, 0.8, 18.56], [-3.12, 3.28, 18.85], [-1.68, 1.33, 18.85], [-7.8, -5.77, 19.16], [-3.43, 1.54, 20.26], [-8.11, -7.51, 20.57], [-9.55, -5.56, 20.57], [-5.18, 0.24, 20.85], [-1.98, 2.61, 21.34], [-9.41, -6.96, 21.36], [-5.04, 0.35, 22.47], [-3.74, 1.31, 22.48], [-9.29, -6.87, 22.98], [-0.84, 0.89, 23.25], [-3.3, 4.21, 23.25], [-2.29, 2.39, 23.57], [-8.3, -6.13, 24.64], [-2.57, 0.66, 24.99], [-4.03, 2.61, 24.99], [-10.03, -7.39, 25.33], [-5.18, 0.22, 25.69], [-3.87, 1.21, 25.79], [-9.93, -7.32, 26.97], [-8.59, -6.34, 27.02], [-3.79, 1.26, 27.38], [-11.17, -6.64, 27.75], [-9.65, -8.7, 27.73], [-5.39, 0.07, 27.8], [-8.14, -1.94, 7.38], [-5.61, -5.77, 7.21], [-7.16, -3.67, 7.21], [-9.76, -3.15, 7.67], [-6.58, -0.79, 8.03], [-12.36, -5.07, 7.95], [-9.68, -3.08, 9.25], [-8.35, -2.1, 9.39], [-12.23, -4.97, 9.63], [-7.05, -7.77, 10.06], [-9.5, -4.47, 10.06], [-6.82, -0.97, 10.34], [-11.25, -4.24, 11.42], [-7.16, -2.73, 11.77], [-8.61, -0.78, 11.77], [-5.86, -0.26, 12.03], [-9.78, -3.16, 12.52], [-8.47, -2.19, 12.54], [-5.72, -0.15, 13.64], [-11.54, -4.46, 13.66], [-8.34, -2.09, 14.15], [-8.64, -4.88, 14.44], [-7.19, -6.83, 14.44], [-10.09, -3.38, 14.75], [-7.33, -1.35, 15.85], [-10.4, -5.12, 16.15], [-7.94, -8.44, 16.15], [-9.08, -2.64, 16.44], [-5.88, -0.27, 16.93], [-11.7, -4.58, 16.95], [-8.94, -2.54, 18.05], [-7.64, -1.57, 18.07], [-11.56, -4.47, 18.56], [-6.35, -7.27, 18.85], [-8.8, -3.94, 18.85], [-6.19, -0.5, 19.16], [-10.56, -3.73, 20.26], [-6.5, -2.24, 20.57], [-7.94, -0.29, 20.57], [-12.31, -5.03, 20.85], [-9.1, -2.66, 21.34], [-7.8, -1.69, 21.36], [-12.17, -4.92, 22.47], [-10.86, -3.96, 22.48], [-7.67, -1.6, 22.98], [-7.96, -4.39, 23.26], [-6.53, -6.33, 23.25], [-9.41, -2.88, 23.57], [-6.67, -0.86, 24.66], [-9.69, -4.6, 25.0], [-7.25, -7.91, 25.0], [-8.4, -2.14, 25.32], [-12.3, -5.02, 25.66], [-10.98, -4.04, 25.79], [-8.25, -2.04, 26.95], [-6.93, -1.06, 26.93], [-10.91, -3.98, 27.39], [-5.64, -6.7, 27.73], [-8.05, -3.46, 27.71], [-8.69, -10.47, 27.73], [-4.56, -1.23, 50.39], [-5.9, 1.75, 50.33], [-1.89, 0.63, 49.71], [-3.47, 3.57, 49.45], [-9.56, -6.92, 47.36], [-10.99, -3.92, 47.14], [-4.62, 2.86, 46.47], [-2.1, 0.65, 46.39], [-8.47, -9.91, 44.0], [-9.86, -6.9, 43.87], [-3.48, -0.14, 43.21], [-4.88, 2.88, 43.08], [-2.45, 2.81, 40.75], [-8.68, -9.99, 40.62], [-6.2, 2.04, 39.96], [-3.7, -0.22, 39.83], [-1.27, -0.28, 37.5], [-2.66, 2.74, 37.37], [-7.44, -8.96, 36.71], [-6.41, 1.96, 36.58], [-3.79, 1.82, 34.33], [-1.4, -0.34, 34.28], [-10.08, -6.76, 33.58], [-11.12, -3.74, 33.11], [-2.83, -1.87, 31.53], [-4.25, 1.36, 30.71], [-0.26, 0.0, 30.6], [-10.33, -7.48, 30.1], [-10.88, -3.86, 50.39], [-8.32, -6.16, 50.33], [-8.21, -2.01, 49.71], [-5.89, -4.34, 49.45], [-7.14, 0.98, 47.36], [-4.67, -1.28, 47.14], [-7.04, -5.05, 46.47], [-8.42, -1.98, 46.39], [-6.05, -2.0, 44.0], [-3.54, -4.26, 43.87], [-9.8, -2.77, 43.21], [-7.3, -5.03, 43.08], [-4.87, -5.09, 40.75], [-6.26, -2.08, 40.62], [-8.62, -5.87, 39.96], [-10.02, -2.85, 39.83], [-7.59, -2.91, 37.5], [-5.08, -5.17, 37.37], [-5.02, -1.05, 36.71], [-8.83, -5.94, 36.58], [-6.39, -5.94, 34.34], [-7.82, -3.01, 34.13], [-3.86, -4.16, 33.61], [-5.45, -0.98, 33.16], [-9.82, -3.23, 29.43], [-7.15, -5.36, 30.62], [-6.9, -1.21, 30.19], [-4.37, -3.34, 29.32]], "relaxed_positions_A": [[-2.62, -1.94, 7.38], [-3.99, -0.5, 7.21], [-5.54, 1.6, 7.21], [-4.25, -3.15, 7.67], [-1.06, -0.79, 8.03], [-6.85, -5.07, 7.95], [-4.17, -3.08, 9.25], [-2.84, -2.1, 9.39], [-6.72, -4.97, 9.63], [-5.44, -2.5, 10.06], [-3.99, -4.47, 10.06], [-1.31, -0.97, 10.34], [-5.74, -4.24, 11.42], [-5.55, 2.54, 11.77], [-3.1, -0.78, 11.77], [-0.35, -0.26, 12.03], [-4.27, -3.16, 12.52], [-2.96, -2.19, 12.54], [-0.21, -0.15, 13.64], [-6.03, -4.46, 13.66], [-2.82, -2.09, 14.15], [-7.02, 0.39, 14.44], [-5.58, -1.56, 14.44], [-4.58, -3.38, 14.75], [-1.82, -1.35, 15.85], [-4.88, -5.12, 16.15], [-6.33, -3.17, 16.15], [-3.57, -2.64, 16.44], [-0.37, -0.27, 16.93], [-6.19, -4.58, 16.95], [-3.43, -2.54, 18.05], [-2.13, -1.57, 18.07], [-6.05, -4.47, 18.56], [-4.74, -1.99, 18.85], [-3.29, -3.94, 18.85], [-0.68, -0.5, 19.16], [-5.04, -3.73, 20.26], [-4.88, 3.03, 20.57], [-2.43, -0.29, 20.57], [-6.8, -5.03, 20.85], [-3.59, -2.66, 21.34], [-2.29, -1.69, 21.36], [-6.66, -4.92, 22.47], [-5.35, -3.96, 22.48], [-2.15, -1.59, 22.98], [-6.35, 0.89, 23.25], [-4.91, -1.07, 23.25], [-3.89, -2.88, 23.58], [-1.16, -0.86, 24.65], [-4.18, -4.61, 24.99], [-5.63, -2.67, 24.98], [-2.9, -2.13, 25.33], [-6.79, -5.04, 25.66], [-5.48, -4.06, 25.78], [-2.77, -2.06, 26.97], [-1.45, -1.08, 26.98], [-5.4, -4.01, 27.39], [-4.04, -1.45, 27.77], [-6.46, 1.79, 27.7], [-7.06, -5.25, 27.76], [-9.75, -7.21, 7.38], [-11.12, -5.77, 7.21], [-8.77, -8.94, 7.21], [-2.64, 2.13, 7.67], [-8.19, -6.06, 8.03], [-5.23, 0.2, 7.95], [-2.56, 2.19, 9.25], [-9.96, -7.37, 9.39], [-5.11, 0.3, 9.63], [-3.82, 2.77, 10.06], [-2.38, 0.81, 10.06], [-8.43, -6.24, 10.34], [-4.12, 1.03, 11.42], [-8.78, -8.01, 11.77], [-10.22, -6.05, 11.77], [-7.47, -5.53, 12.03], [-2.65, 2.11, 12.52], [-10.09, -7.46, 12.54], [-7.33, -5.42, 13.64], [-4.41, 0.81, 13.66], [-9.95, -7.36, 14.15], [-1.51, 0.39, 14.44], [-3.97, 3.71, 14.44], [-2.96, 1.89, 14.75], [-8.94, -6.62, 15.85], [-3.27, 0.15, 16.15], [-4.71, 2.1, 16.15], [-1.96, 2.63, 16.44], [-7.49, -5.54, 16.93], [-4.58, 0.69, 16.95], [-10.56, -7.81, 18.05], [-9.25, -6.84, 18.07], [-4.44, 0.8, 18.56], [-3.12, 3.28, 18.85], [-1.68, 1.33, 18.85], [-7.8, -5.77, 19.16], [-3.43, 1.54, 20.26], [-8.11, -7.51, 20.57], [-9.55, -5.56, 20.57], [-5.18, 0.24, 20.85], [-1.98, 2.61, 21.34], [-9.41, -6.96, 21.36], [-5.04, 0.35, 22.47], [-3.74, 1.31, 22.48], [-9.28, -6.86, 22.98], [-0.84, 0.89, 23.24], [-3.3, 4.2, 23.24], [-2.29, 2.39, 23.58], [-8.29, -6.13, 24.65], [-2.57, 0.66, 24.97], [-4.03, 2.6, 24.98], [-10.03, -7.39, 25.33], [-5.18, 0.22, 25.68], [-3.87, 1.2, 25.78], [-9.92, -7.32, 26.97], [-8.58, -6.34, 26.99], [-3.78, 1.25, 27.37], [-11.17, -6.64, 27.73], [-9.65, -8.71, 27.71], [-5.38, 0.07, 27.83], [-8.14, -1.94, 7.38], [-5.61, -5.77, 7.21], [-7.16, -3.67, 7.21], [-9.76, -3.15, 7.67], [-6.58, -0.79, 8.03], [-12.36, -5.07, 7.95], [-9.68, -3.08, 9.25], [-8.35, -2.1, 9.39], [-12.23, -4.97, 9.63], [-7.05, -7.77, 10.06], [-9.5, -4.47, 10.06], [-6.82, -0.97, 10.34], [-11.25, -4.24, 11.42], [-7.16, -2.73, 11.77], [-8.61, -0.78, 11.77], [-5.86, -0.26, 12.03], [-9.78, -3.16, 12.52], [-8.47, -2.19, 12.54], [-5.72, -0.15, 13.64], [-11.54, -4.46, 13.66], [-8.34, -2.09, 14.15], [-8.64, -4.88, 14.44], [-7.19, -6.83, 14.44], [-10.09, -3.38, 14.75], [-7.33, -1.35, 15.85], [-10.4, -5.12, 16.15], [-7.94, -8.44, 16.15], [-9.08, -2.64, 16.44], [-5.88, -0.27, 16.93], [-11.7, -4.58, 16.95], [-8.94, -2.54, 18.05], [-7.64, -1.57, 18.07], [-11.56, -4.47, 18.56], [-6.35, -7.27, 18.85], [-8.8, -3.94, 18.85], [-6.19, -0.5, 19.16], [-10.56, -3.73, 20.26], [-6.5, -2.24, 20.57], [-7.94, -0.29, 20.57], [-12.31, -5.03, 20.85], [-9.1, -2.66, 21.34], [-7.8, -1.69, 21.36], [-12.17, -4.92, 22.47], [-10.86, -3.96, 22.48], [-7.67, -1.59, 22.98], [-7.97, -4.39, 23.25], [-6.53, -6.34, 23.24], [-9.4, -2.88, 23.58], [-6.66, -0.86, 24.67], [-9.7, -4.61, 24.99], [-7.25, -7.92, 24.99], [-8.4, -2.14, 25.32], [-12.31, -5.02, 25.65], [-10.99, -4.05, 25.79], [-8.24, -2.04, 26.95], [-6.92, -1.06, 26.92], [-10.92, -3.98, 27.39], [-5.64, -6.7, 27.71], [-8.04, -3.47, 27.69], [-8.69, -10.48, 27.75], [-4.62, -1.22, 50.46], [-5.96, 1.76, 50.4], [-1.95, 0.64, 49.78], [-3.53, 3.58, 49.52], [-9.61, -6.91, 47.43], [-11.04, -3.91, 47.21], [-4.68, 2.87, 46.54], [-2.16, 0.66, 46.46], [-8.53, -9.9, 44.07], [-9.92, -6.88, 43.94], [-3.54, -0.13, 43.28], [-4.94, 2.89, 43.15], [-2.51, 2.82, 40.82], [-8.74, -9.98, 40.69], [-6.26, 2.05, 40.03], [-3.75, -0.21, 39.9], [-1.33, -0.27, 37.57], [-2.72, 2.75, 37.44], [-7.5, -8.95, 36.78], [-6.47, 1.97, 36.65], [-3.86, 1.87, 34.41], [-1.46, -0.31, 34.33], [-10.16, -6.78, 33.62], [-11.24, -3.72, 33.4], [-2.87, -1.8, 31.62], [-4.24, 1.32, 30.63], [-0.21, 0.02, 30.6], [-10.33, -7.49, 30.15], [-10.94, -3.85, 50.46], [-8.38, -6.15, 50.4], [-8.27, -2.0, 49.78], [-5.95, -4.33, 49.52], [-7.2, 0.99, 47.43], [-4.73, -1.27, 47.21], [-7.1, -5.04, 46.54], [-8.48, -1.97, 46.46], [-6.11, -1.99, 44.07], [-3.6, -4.25, 43.94], [-9.86, -2.76, 43.28], [-7.36, -5.02, 43.15], [-4.93, -5.08, 40.82], [-6.32, -2.07, 40.69], [-8.68, -5.86, 40.03], [-10.07, -2.84, 39.9], [-7.64, -2.9, 37.57], [-5.14, -5.16, 37.44], [-5.08, -1.04, 36.78], [-8.89, -5.93, 36.65], [-6.43, -5.9, 34.43], [-7.85, -3.0, 34.16], [-3.91, -4.17, 33.63], [-5.48, -0.97, 33.31], [-9.81, -3.23, 29.45], [-7.16, -5.4, 30.62], [-6.89, -1.22, 30.18], [-4.36, -3.35, 29.36]], "largest_force_eV_per_A": 0.078}, "notes_on_the_results": {"warnings": ["The joined cell has rearranged, moving an atom of In in InI by 1.8 Å, and another search could end elsewhere."]}, "run_times": ["structure search with the learned potential PET-MAD and D3 (236 atoms): 744 s on 16 vCPUs (AMD EPYC).", "r²SCAN+rVV10 potentials and edges of a bulk crystal in our DFT code, 2 runs (4 to 12 atoms): 4 to 7 s each on 16 vCPUs (AMD EPYC).", "HSE06 band edges of a bulk crystal in our DFT code, 2 runs (4 to 12 atoms): 8 to 29 s each on 16 vCPUs (AMD EPYC, Intel Xeon).", "r²SCAN+rVV10 relaxation of a slab in our DFT code, 3 runs (56 to 236 atoms): 47 to 1,427 s each on 16 vCPUs (AMD EPYC).", "r²SCAN+rVV10 single point of a slab in our DFT code, 3 runs (56 to 236 atoms): 66 to 505 s each on 16 vCPUs (AMD EPYC, Intel Xeon)."]}